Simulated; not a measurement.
{"formula": "AcTiTaO6", "space_group": "C2", "property": "Bader charges", "method": {"name": "r²SCAN, with Bader's analysis of the density", "program": "our DFT code", "known_error": "In our tests on over 100 crystals, our DFT code's and VASP's mean charges of an element differed by 0.01 e in the median, and by about 0.3 e at most, in perchlorates, where our DFT code's match a calculation with all the electrons."}, "notes": ["A Bader charge is not an oxidation state: in a salt it's usually smaller, and in an alloy it also counts how the atoms share the space.", "Our own script averages the atoms' charges, and gives any maximum of the density on a bond between two like atoms of a non-metal or metalloid to those atoms.", "The values leave out spin–orbit coupling.", "The remaining notes are on the crystal's structure and ground state.", "In a wide-gap oxide of Ti, V, Nb, Ta, Mo or W, the gap in r²SCAN is typically 0 to 15% below the measured edge of absorption, by our tests."], "structure": {"cell": {"a": 11.64, "b": 8.947, "c": 5.287, "beta": 115.1}, "sites": [["Ac", "2a", 0, 0, 0], ["Ac", "2b", 0, 0.4078, 0.5], ["Ti", "4c", 0.2414, 0.621, 0.2083], ["Ta", "4c", 0.2384, 0.7861, 0.7047], ["O", "4c", 0.1414, 0.1666, 0.4003], ["O", "4c", 0.1416, 0.2417, 0.8987], ["O", "4c", 0.1437, 0.9488, 0.7642], ["O", "4c", 0.1466, 0.778, 0.2948], ["O", "4c", 0.1471, 0.6272, 0.8001], ["O", "4c", 0.1483, 0.4626, 0.2699]], "relaxed_in": "r²SCAN", "starting_structure": "a guess, made by putting other elements into another crystal's structure, and relaxing or resizing it with learned potentials"}, "values": {"mean_charges_e": {"Ac": 2.42, "Ti": 2.34, "Ta": 2.99, "O": -1.29}, "mean_basin_volumes_Å3": {"Ac": 21.7, "Ti": 6.9, "Ta": 9.1, "O": 14.5}}, "ground_state": {"method": "r²SCAN", "program": "our DFT code", "energy_above_hull_meV_per_atom": 0, "magnetic_order": "none"}, "run_times": {"this_property": ["Our DFT code, r²SCAN single point with Bader charges (18 atoms, 175 k-points): 30 s on 16 vCPUs (Intel Xeon)."]}}